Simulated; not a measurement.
{"material": "Cmcm HfSi₂(010) on C2/m Sc₂Si₂O₇(110)", "family": "metals on semiconductors and insulators", "design": {"substrate": "Sc2Si2O7", "film": "HfSi2", "fit": 1}, "method": "One abrupt interface between two stoichiometric slabs in vacuum, at 0 K, with the film strained to the substrate. Indices are on the axes of each space group's standard setting. Each crystal was relaxed beforehand in r²SCAN+rVV10 in VASP. The learned potential PET-MAD ranked its faces and endings, and with D3 chose the arrangement, and but for magnetic metals and some other magnets set the film's thinning and inner displacements and each slab's far face, which DFT holds as they are. r²SCAN+rVV10 in our DFT code (PAW, 480 eV, dipole correction) relaxed up to 6 Å on each side of the interface, and the same atoms of each slab alone, for up to three pairs of endings. The values are those of the pair with the highest work of separation less the cost of its two cuts, which is the potential's less what the bare slabs gain in DFT. Band edges are those of the unstrained bulk crystals in HSE06, plus any spin–orbit shift from r²SCAN in VASP, lined up by the atoms' potentials in each slab's middle, and followed to the interface along any field there.", "check_against_measurements": {"summary": "The barriers were compared with published measurements on 249 pairs, whatever face was measured and with a pair's two barriers related by its measured gap, and were 0.45 eV off for electrons and 0.53 for holes (root mean square), with the largest misses on wide gaps. Their differences between two substrates under one metal beat predicting none, though for electrons only narrowly without the gaps of over 5 eV, but those between two metals on one substrate didn't: they were 0.44 eV off against 0.38, though 70% of those measured at 0.2 eV or more had the right sign. The works were compared with those of 62 pairs, mostly from liquid drops on ceramics or glass and then raised by 28% (the median by which the solid metals' calculated surface energies exceed their liquids' measured surface tensions), and were 0.76 J/m² too high on average, most of all on nitrides, SiC and diamond, and their differences were worse than predicting none (1.04 against 0.54 J/m²). The dipole is unchecked. Where two metals' barriers were calculated to differ by 0.65 eV or more, the measured difference was typically a third of that, so a ranking of metals is the calculation's, and may not hold in real contacts. The 25 electron barriers that were calculated at 0.6 eV or less, with 1.5 eV or more for holes, were 0.5 eV too low on average. About a fifth of the library was added after this comparison: most of its magnets, ordered alloys and semimetals, every crystal of over 24 atoms, and those with Pr, Nd or a noble gas. Eleven electron barriers with those metals, seven of them Cr's, were then 0.77 eV off, or 0.43 without Cr on BN, which was 2.2 eV too low. Three more were stopped unfinished.", "properties": {"electron barrier": {"bar": "missed, with an error in a change of substrate of 0.63 eV, against a bar of 0.40 and 1.31 for predicting no change", "least_change_taken_as_resolved": "0.65 eV"}, "hole barrier": {"bar": "missed, with an error in a change of substrate of 0.80 eV, against a bar of 0.40 and 1.71 for predicting no change", "least_change_taken_as_resolved": "0.8 eV"}}, "failed": {"a barrier's change between two metals on one substrate": "an error of 0.44 eV, against a bar of 0.40 and 0.38 for predicting no change", "work of separation": "an error in a change of 1.04 J/m², against a bar of 0.45 and 0.54 for predicting no change"}}, "known_limit": "Against measurements of liquid metals on crystals with a gap, this method's works of separation did worse than predicting no change. They are those of ideal, clean faces, and can be many times the measured ones, above all on diamond, SiC and nitrides.", "warnings": ["Nothing tests how far the two crystals would react in time, or whether this interface could be grown. Other faces, endings or oxygen contents can give very different values."], "caution": "Some of these results are doubtful; see the notes after them.", "substrate": {"formula": "Sc2Si2O7", "space_group": "C2/m", "lattice_lengths_A": [6.513, 8.496, 4.681], "face": "(110)", "cells_in_the_ending": 1, "outer_planes_before_relaxing": "O₂, Sc at 0.4 Å, Si at 0.9 Å, O at 1.6 Å", "on_the_relaxed_bare_face": "each element's outermost atom lies at a depth of 0.0 Å for O, 0.7 Å for Sc and 0.9 Å for Si", "hse06_gap_eV": 6.39, "r2scan_rvv10_gap_without_spin_orbit_coupling_eV": 4.94, "spin_orbit_coupling_included": false, "bare_ionisation_energy_eV": 8.66, "bare_electron_affinity_eV": 2.27}, "film": {"formula": "HfSi2", "space_group": "Cmcm", "lattice_lengths_A": [3.649, 14.542, 3.638], "face": "(010)", "cells_in_the_ending": 1, "outer_planes_before_relaxing": "Hf, Si at 0.8 Å, Si at 2.3 Å", "on_the_relaxed_bare_face": "each element's outermost atom lies at a depth of 0.0 Å for Si and 0.6 Å for Hf", "note": "The lattice lengths are the unstrained crystal's, and the bare levels the strained film's.", "bare_work_function_eV": 4.05}, "fit": "7 cells of HfSi₂(010) on 4 of Sc₂Si₂O₇(110), with [101] along [1-10], in 99.3 Å² and 260 atoms; the film is strained by +4.0% and +2.8% in the plane and −2.4% along its normal", "values": {"electron_barrier_eV": 1.04, "hole_barrier_eV": 5.34, "work_of_separation_J_per_m2": 1.45, "shortest_distance_across_A": 2.12, "interface_dipole_eV": 0.73}, "standard_errors": {}, "definitions": {"electron_barrier_eV": "The substrate's conduction edge less the Fermi level.", "hole_barrier_eV": "The Fermi level less the substrate's valence edge.", "work_of_separation_J_per_m2": "The energy to part the interface into two relaxed slabs, with the film still strained.", "shortest_distance_across_A": "The shortest distance between an atom of the substrate and one of the film.", "interface_dipole_eV": "How far joining raises the film's levels against the substrate's, from where a common vacuum level puts them."}, "search": ["the learned potential PET-MAD, with D3's dispersion, relaxed 30 placings of 3 pairs of endings, and has a work of separation of 1.64 J/m² for this one", "Sc₂Si₂O₇ ends, before relaxing and in one cell of its face, in O₂, Sc at 0.4 Å, Si at 0.9 Å, O at 1.6 Å", "HfSi₂ ends, before relaxing and in one cell of its face, in Hf, Si at 0.8 Å, Si at 2.3 Å"], "other_endings": ["in the same DFT with HfSi₂ ending in Si, Hf at 0.8 Å, Si₂ at 2.9 Å, which ranks 0.59 J/m² behind: electron barrier 1.50 eV, hole barrier 4.89 eV, dipole +0.45 eV and work of separation 0.93 J/m², with a bare work function of 4.22 eV for HfSi₂ and Si–O nearest across (its joined cell's furthest atom, of Si, moved 0.76 Å)", "in the same DFT with HfSi₂ ending in Si₂, Hf at 2.1 Å, Si at 2.9 Å, which ranks 0.77 J/m² behind: electron barrier 1.81 eV, hole barrier 4.58 eV, dipole +0.95 eV and work of separation 0.71 J/m², with a bare work function of 5.03 eV for HfSi₂ and Si–O nearest across (its joined cell's furthest atom, of O, moved 1.03 Å)"], "bonding": "shortest distance across 2.12 Å (Hf–O, the film's atom first); contacts within 1.17 times their covalent radii and 0.7 Å of both atoms' shortest: Hf–O 8.1 per nm² at 2.12–2.42 Å, Hf–Si 1.0 per nm² at 2.94 Å, Hf–Sc 1.0 per nm² at 2.99 Å, Si–Sc 4.0 per nm² at 3.05–3.22 Å", "structure": {"cell_A": [[-0.717, 5.304, 0.0], [-18.724, 0.0, 0.0], [0.0, 0.0, 48.0]], "symbols": "O O Sc Si O O O Si Sc O O O O Sc Si O O O Si Sc O O O O Sc Si O O O Si Sc O O O O Sc Si O O O Si Sc O O O O Sc Si O O O Si Sc O O O O Sc Si O O O Si Sc O O O O Sc Si O O O Si Sc O O O O Sc Si O O O Si Sc O O O O Sc Si O O O Si Sc O O O O Sc Si O O O Si Sc O O O O Sc Si O O O Si Sc O O O O Sc Si O O O Si Sc O O O O Sc Si O O O Si Sc O O O O Sc Si O O O Si Sc O O O O Sc Si O O O Si Sc O O O O Sc Si O O O Si Sc O O Si Si Hf Si Si Hf Si Si Hf Si Si Hf Si Si Hf Si Si Hf Si Si Hf Si Si Hf Si Si Hf Si Si Hf Si Si Hf Si Si Hf Si Si Hf Si Si Hf Si Si Hf Si Si Hf Si Si Hf Si Si Hf Si Si Hf Si Si Hf Si Si Hf Si Si Hf Si Si Hf Si Si Hf Si Si Hf Si Si Hf Si Si Hf Si Si Hf", "substrate_atoms": 176, "positions_from_the_learned_potential_A": [[-11.42, 0.29, 7.55], [-14.44, 2.59, 7.31], [-13.02, 3.84, 7.99], [-10.66, 1.57, 8.19], [-11.77, 2.56, 8.96], [-9.69, 1.01, 9.4], [-13.66, 4.14, 9.85], [-13.83, 0.02, 10.54], [-12.25, 2.89, 10.98], [-11.13, 4.66, 11.32], [-12.91, 0.98, 11.49], [-10.85, 2.13, 12.47], [-13.38, 3.8, 12.47], [-11.51, 0.2, 12.9], [-9.92, 3.16, 13.34], [-10.85, 4.28, 14.08], [-13.85, 2.3, 14.48], [-12.17, 0.33, 14.88], [-13.1, 1.45, 15.62], [-11.51, 4.41, 16.05], [-9.64, 0.81, 16.48], [-12.17, 2.48, 16.48], [-10.13, 3.63, 17.56], [-12.67, 5.3, 17.56], [-10.8, 1.7, 17.99], [-13.89, 4.66, 18.42], [-14.1, 0.47, 19.17], [-13.14, 3.8, 19.57], [-11.46, 1.83, 19.97], [-12.39, 2.95, 20.71], [-10.08, 0.61, 21.14], [-13.6, 2.32, 21.6], [-11.48, 3.98, 21.6], [-14.09, 5.16, 22.72], [-11.19, 1.49, 22.75], [-10.08, 3.26, 23.02], [-12.47, 0.91, 23.57], [-13.34, 2.1, 24.27], [-11.86, 0.12, 24.86], [-10.48, 3.8, 25.02], [-11.5, 4.78, 25.85], [-13.94, 2.41, 26.23], [-12.38, 3.72, 26.74], [-9.95, 0.66, 26.63], [-6.74, 0.29, 7.55], [-9.76, 2.59, 7.31], [-8.34, 3.84, 7.99], [-5.98, 1.57, 8.19], [-7.08, 2.56, 8.96], [-5.01, 1.01, 9.4], [-8.98, 4.14, 9.85], [-9.15, 0.02, 10.54], [-7.57, 2.89, 10.98], [-6.45, 4.66, 11.32], [-8.23, 0.98, 11.49], [-6.17, 2.13, 12.47], [-8.7, 3.8, 12.47], [-6.83, 0.2, 12.9], [-5.24, 3.16, 13.34], [-6.17, 4.28, 14.08], [-9.17, 2.3, 14.48], [-7.49, 0.33, 14.88], [-8.42, 1.45, 15.62], [-6.83, 4.41, 16.05], [-4.96, 0.81, 16.48], [-7.49, 2.48, 16.48], [-5.45, 3.63, 17.56], [-7.99, 5.3, 17.56], [-6.11, 1.7, 17.99], [-9.2, 4.66, 18.42], [-9.42, 0.47, 19.17], [-8.45, 3.8, 19.57], [-6.78, 1.83, 19.97], [-7.7, 2.95, 20.71], [-5.4, 0.61, 21.14], [-8.93, 2.32, 21.58], [-6.79, 3.98, 21.59], [-9.41, 5.18, 22.58], [-6.54, 1.53, 22.63], [-5.35, 3.2, 22.96], [-7.81, 0.93, 23.44], [-8.7, 2.06, 24.22], [-7.09, 0.05, 24.59], [-6.07, 3.34, 24.89], [-6.92, 4.52, 25.6], [-9.3, 2.54, 26.12], [-7.9, 3.86, 26.69], [-5.26, 0.14, 26.5], [-2.05, 0.29, 7.55], [-5.08, 2.59, 7.31], [-3.65, 3.84, 7.99], [-1.3, 1.57, 8.19], [-2.4, 2.56, 8.96], [-0.33, 1.01, 9.4], [-4.29, 4.14, 9.85], [-4.47, 0.02, 10.54], [-2.88, 2.89, 10.98], [-1.77, 4.66, 11.32], [-3.55, 0.98, 11.49], [-1.49, 2.13, 12.47], [-4.02, 3.8, 12.47], [-2.15, 0.2, 12.9], [-0.56, 3.16, 13.34], [-1.49, 4.28, 14.08], [-4.49, 2.3, 14.48], [-2.81, 0.33, 14.88], [-3.74, 1.45, 15.62], [-2.15, 4.41, 16.05], [-0.28, 0.81, 16.48], [-2.81, 2.48, 16.48], [-0.77, 3.63, 17.56], [-3.3, 5.3, 17.56], [-1.43, 1.7, 17.99], [-4.52, 4.66, 18.42], [-4.74, 0.47, 19.17], [-3.77, 3.8, 19.57], [-2.1, 1.83, 19.97], [-3.02, 2.95, 20.71], [-0.72, 0.61, 21.14], [-4.21, 2.28, 21.57], [-2.09, 3.95, 21.62], [-4.72, 5.12, 22.54], [-1.81, 1.4, 22.8], [-0.71, 3.19, 23.09], [-3.1, 0.74, 23.53], [-4.02, 1.88, 24.23], [-3.34, 4.96, 24.65], [-1.33, 3.37, 25.17], [-2.5, 4.29, 25.86], [-4.93, 2.06, 26.04], [-3.47, 3.29, 26.72], [-1.06, 0.24, 26.65], [-16.1, 0.29, 7.55], [-0.4, 2.59, 7.31], [-17.7, 3.84, 7.99], [-15.34, 1.57, 8.19], [-16.45, 2.56, 8.96], [-14.37, 1.01, 9.4], [-18.34, 4.14, 9.85], [-18.51, 0.02, 10.54], [-16.93, 2.89, 10.98], [-15.81, 4.66, 11.32], [-17.59, 0.98, 11.49], [-15.53, 2.13, 12.47], [-18.06, 3.8, 12.47], [-16.19, 0.2, 12.9], [-14.6, 3.16, 13.34], [-15.53, 4.28, 14.08], [-18.53, 2.3, 14.48], [-16.85, 0.33, 14.88], [-17.78, 1.45, 15.62], [-16.19, 4.41, 16.05], [-14.32, 0.81, 16.48], [-16.85, 2.48, 16.48], [-14.81, 3.63, 17.56], [-17.35, 5.3, 17.56], [-15.48, 1.7, 17.99], [-18.57, 4.66, 18.42], [-18.78, 0.47, 19.17], [-17.82, 3.8, 19.57], [-16.14, 1.83, 19.97], [-17.07, 2.95, 20.71], [-14.76, 0.61, 21.14], [-18.28, 2.31, 21.61], [-16.13, 3.97, 21.6], [-18.77, 5.11, 22.65], [-15.87, 1.45, 22.79], [-14.75, 3.23, 23.08], [-17.15, 0.81, 23.56], [-18.06, 1.95, 24.31], [-17.31, 5.17, 24.76], [-15.22, 3.59, 25.17], [-16.35, 4.54, 25.89], [-18.83, 2.11, 26.21], [-17.32, 3.51, 26.72], [-14.85, 0.49, 26.63], [-5.15, 0.82, 40.69], [-7.77, 0.42, 40.69], [-6.64, 1.94, 38.58], [-7.0, 4.6, 38.0], [-5.51, 3.46, 36.43], [-5.15, 0.81, 35.72], [-4.02, 2.32, 33.64], [-6.64, 1.94, 33.65], [-5.52, 3.53, 31.58], [-5.21, 0.92, 30.76], [-6.6, 1.92, 28.92], [-6.97, 4.59, 28.59], [-8.13, 3.09, 40.69], [-10.75, 2.69, 40.69], [-9.63, 4.22, 38.58], [-9.27, 1.56, 38.0], [-7.77, 0.43, 36.43], [-8.13, 3.08, 35.72], [-7.0, 4.59, 33.64], [-9.62, 4.22, 33.65], [-7.76, 0.35, 31.58], [-8.08, 2.96, 30.7], [-9.63, 3.84, 29.1], [-9.3, 1.17, 28.82], [-13.38, 2.33, 40.69], [-16.0, 1.94, 40.69], [-14.87, 3.46, 38.58], [-14.51, 0.81, 38.0], [-13.74, 4.97, 36.43], [-13.38, 2.32, 35.72], [-12.25, 3.84, 33.64], [-14.87, 3.46, 33.65], [-13.74, 4.94, 31.62], [-13.4, 2.26, 30.89], [-14.84, 3.32, 29.14], [-14.52, 0.67, 28.81], [-10.4, 0.06, 40.69], [-13.73, 4.97, 40.69], [-11.89, 1.19, 38.58], [-12.25, 3.84, 38.0], [-10.76, 2.7, 36.43], [-10.4, 0.05, 35.72], [-9.26, 1.56, 33.64], [-11.89, 1.19, 33.65], [-10.74, 2.64, 31.59], [-11.1, 5.25, 30.9], [-11.93, 1.04, 29.31], [-12.26, 3.7, 28.86], [-18.63, 1.58, 40.69], [-2.52, 1.18, 40.69], [-1.4, 2.7, 38.58], [-1.04, 0.05, 38.0], [-18.99, 4.22, 36.43], [-18.63, 1.56, 35.72], [-17.49, 3.08, 33.64], [-1.39, 2.7, 33.65], [-18.98, 4.26, 31.61], [-18.64, 1.63, 30.87], [-1.29, 2.82, 29.14], [-1.02, 0.17, 28.82], [-16.36, 4.61, 40.69], [-18.98, 4.21, 40.69], [-17.14, 0.43, 38.58], [-17.5, 3.08, 38.0], [-16.0, 1.94, 36.43], [-16.36, 4.6, 35.72], [-14.51, 0.81, 33.64], [-17.13, 0.43, 33.65], [-16.01, 1.94, 31.61], [-16.35, 4.59, 30.88], [-17.14, 0.51, 29.27], [-17.44, 3.17, 28.84], [-2.88, 3.85, 40.69], [-5.5, 3.45, 40.69], [-4.38, 4.97, 38.58], [-4.02, 2.32, 38.0], [-2.53, 1.19, 36.43], [-2.89, 3.84, 35.72], [-1.03, 0.05, 33.64], [-4.37, 4.98, 33.65], [-2.54, 1.23, 31.61], [-2.86, 3.91, 30.89], [-4.34, 5.17, 29.33], [-3.92, 2.58, 28.85]], "relaxed_positions_A": [[-11.42, 0.29, 7.55], [-14.44, 2.59, 7.31], [-13.02, 3.84, 7.99], [-10.66, 1.57, 8.19], [-11.77, 2.56, 8.96], [-9.69, 1.01, 9.4], [-13.66, 4.14, 9.85], [-13.83, 0.02, 10.54], [-12.25, 2.89, 10.98], [-11.13, 4.66, 11.32], [-12.91, 0.98, 11.49], [-10.85, 2.13, 12.47], [-13.38, 3.8, 12.47], [-11.51, 0.2, 12.9], [-9.92, 3.16, 13.34], [-10.85, 4.28, 14.08], [-13.85, 2.3, 14.48], [-12.17, 0.33, 14.88], [-13.1, 1.45, 15.62], [-11.51, 4.41, 16.05], [-9.64, 0.81, 16.48], [-12.17, 2.48, 16.48], [-10.13, 3.63, 17.56], [-12.67, 5.3, 17.56], [-10.8, 1.7, 17.99], [-13.89, 4.66, 18.42], [-14.1, 0.47, 19.17], [-13.14, 3.8, 19.57], [-11.46, 1.83, 19.97], [-12.39, 2.95, 20.71], [-10.08, 0.61, 21.14], [-13.61, 2.31, 21.57], [-11.46, 3.98, 21.57], [-14.1, 5.17, 22.67], [-11.21, 1.49, 22.71], [-10.06, 3.25, 23.03], [-12.48, 0.91, 23.55], [-13.36, 2.1, 24.24], [-11.88, 0.1, 24.82], [-10.48, 3.8, 24.97], [-11.5, 4.77, 25.81], [-13.95, 2.41, 26.26], [-12.33, 3.69, 26.72], [-9.96, 0.62, 26.59], [-6.74, 0.29, 7.55], [-9.76, 2.59, 7.31], [-8.34, 3.84, 7.99], [-5.98, 1.57, 8.19], [-7.08, 2.56, 8.96], [-5.01, 1.01, 9.4], [-8.98, 4.14, 9.85], [-9.15, 0.02, 10.54], [-7.57, 2.89, 10.98], [-6.45, 4.66, 11.32], [-8.23, 0.98, 11.49], [-6.17, 2.13, 12.47], [-8.7, 3.8, 12.47], [-6.83, 0.2, 12.9], [-5.24, 3.16, 13.34], [-6.17, 4.28, 14.08], [-9.17, 2.3, 14.48], [-7.49, 0.33, 14.88], [-8.42, 1.45, 15.62], [-6.83, 4.41, 16.05], [-4.96, 0.81, 16.48], [-7.49, 2.48, 16.48], [-5.45, 3.63, 17.56], [-7.99, 5.3, 17.56], [-6.11, 1.7, 17.99], [-9.2, 4.66, 18.42], [-9.42, 0.47, 19.17], [-8.45, 3.8, 19.57], [-6.78, 1.83, 19.97], [-7.7, 2.95, 20.71], [-5.4, 0.61, 21.14], [-8.94, 2.31, 21.55], [-6.78, 3.98, 21.57], [-9.4, 5.18, 22.57], [-6.55, 1.53, 22.6], [-5.32, 3.2, 22.99], [-7.8, 0.93, 23.44], [-8.7, 2.06, 24.19], [-7.05, 0.07, 24.59], [-6.09, 3.3, 24.86], [-6.93, 4.47, 25.59], [-9.35, 2.51, 26.16], [-7.9, 3.81, 26.67], [-5.24, 0.05, 26.51], [-2.05, 0.29, 7.55], [-5.08, 2.59, 7.31], [-3.65, 3.84, 7.99], [-1.3, 1.57, 8.19], [-2.4, 2.56, 8.96], [-0.33, 1.01, 9.4], [-4.29, 4.14, 9.85], [-4.47, 0.02, 10.54], [-2.88, 2.89, 10.98], [-1.77, 4.66, 11.32], [-3.55, 0.98, 11.49], [-1.49, 2.13, 12.47], [-4.02, 3.8, 12.47], [-2.15, 0.2, 12.9], [-0.56, 3.16, 13.34], [-1.49, 4.28, 14.08], [-4.49, 2.3, 14.48], [-2.81, 0.33, 14.88], [-3.74, 1.45, 15.62], [-2.15, 4.41, 16.05], [-0.28, 0.81, 16.48], [-2.81, 2.48, 16.48], [-0.77, 3.63, 17.56], [-3.3, 5.3, 17.56], [-1.43, 1.7, 17.99], [-4.52, 4.66, 18.42], [-4.74, 0.47, 19.17], [-3.77, 3.8, 19.57], [-2.1, 1.83, 19.97], [-3.02, 2.95, 20.71], [-0.72, 0.61, 21.14], [-4.22, 2.27, 21.54], [-2.09, 3.95, 21.59], [-4.71, 5.11, 22.49], [-1.82, 1.4, 22.77], [-0.7, 3.18, 23.12], [-3.12, 0.74, 23.5], [-4.05, 1.86, 24.2], [-3.38, 4.93, 24.61], [-1.35, 3.37, 25.12], [-2.52, 4.28, 25.82], [-4.97, 2.01, 26.09], [-3.48, 3.27, 26.66], [-1.08, 0.22, 26.6], [-16.1, 0.29, 7.55], [-0.4, 2.59, 7.31], [-17.7, 3.84, 7.99], [-15.34, 1.57, 8.19], [-16.45, 2.56, 8.96], [-14.37, 1.01, 9.4], [-18.34, 4.14, 9.85], [-18.51, 0.02, 10.54], [-16.93, 2.89, 10.98], [-15.81, 4.66, 11.32], [-17.59, 0.98, 11.49], [-15.53, 2.13, 12.47], [-18.06, 3.8, 12.47], [-16.19, 0.2, 12.9], [-14.6, 3.16, 13.34], [-15.53, 4.28, 14.08], [-18.53, 2.3, 14.48], [-16.85, 0.33, 14.88], [-17.78, 1.45, 15.62], [-16.19, 4.41, 16.05], [-14.32, 0.81, 16.48], [-16.85, 2.48, 16.48], [-14.81, 3.63, 17.56], [-17.35, 5.3, 17.56], [-15.48, 1.7, 17.99], [-18.57, 4.66, 18.42], [-18.78, 0.47, 19.17], [-17.82, 3.8, 19.57], [-16.14, 1.83, 19.97], [-17.07, 2.95, 20.71], [-14.76, 0.61, 21.14], [-18.28, 2.3, 21.58], [-16.13, 3.97, 21.57], [-18.78, 5.12, 22.62], [-15.89, 1.46, 22.75], [-14.75, 3.23, 23.11], [-17.16, 0.82, 23.55], [-18.07, 1.97, 24.26], [-17.32, 5.18, 24.74], [-15.24, 3.59, 25.13], [-16.35, 4.54, 25.87], [-18.86, 2.13, 26.24], [-17.31, 3.51, 26.7], [-14.84, 0.47, 26.62], [-5.06, 0.77, 40.73], [-7.68, 0.37, 40.73], [-6.55, 1.89, 38.63], [-6.91, 4.55, 38.04], [-5.42, 3.41, 36.47], [-5.06, 0.76, 35.76], [-3.93, 2.27, 33.69], [-6.55, 1.89, 33.69], [-5.43, 3.5, 31.6], [-5.13, 0.92, 30.77], [-6.53, 1.94, 28.87], [-6.88, 4.63, 28.52], [-8.04, 3.04, 40.73], [-10.66, 2.64, 40.73], [-9.53, 4.17, 38.63], [-9.18, 1.51, 38.04], [-7.68, 0.38, 36.47], [-8.04, 3.03, 35.76], [-6.91, 4.54, 33.69], [-9.53, 4.17, 33.69], [-7.66, 0.33, 31.61], [-7.99, 2.94, 30.72], [-9.51, 3.84, 29.08], [-9.21, 1.16, 28.82], [-13.29, 2.28, 40.73], [-15.9, 1.89, 40.73], [-14.78, 3.41, 38.63], [-14.42, 0.76, 38.04], [-13.65, 4.92, 36.47], [-13.29, 2.27, 35.76], [-12.16, 3.79, 33.69], [-14.78, 3.41, 33.69], [-13.64, 4.89, 31.65], [-13.33, 2.22, 30.88], [-14.74, 3.27, 29.08], [-14.44, 0.63, 28.78], [-10.31, 0.01, 40.73], [-13.64, 4.92, 40.73], [-11.8, 1.14, 38.63], [-12.16, 3.79, 38.04], [-10.67, 2.65, 36.47], [-10.31, -0.0, 35.76], [-9.17, 1.51, 33.69], [-11.8, 1.14, 33.69], [-10.65, 2.59, 31.61], [-11.0, 5.18, 30.9], [-11.85, 0.96, 29.35], [-12.13, 3.59, 28.82], [-18.54, 1.53, 40.73], [-2.43, 1.13, 40.73], [-1.31, 2.65, 38.63], [-0.95, -0.0, 38.04], [-18.89, 4.17, 36.47], [-18.54, 1.51, 35.76], [-17.4, 3.03, 33.69], [-1.3, 2.65, 33.69], [-18.89, 4.21, 31.63], [-18.58, 1.6, 30.86], [-1.22, 2.79, 29.04], [-0.94, 0.15, 28.78], [-16.27, 4.56, 40.73], [-18.89, 4.16, 40.73], [-17.05, 0.38, 38.63], [-17.4, 3.03, 38.04], [-15.91, 1.89, 36.47], [-16.27, 4.55, 35.76], [-14.42, 0.76, 33.69], [-17.04, 0.38, 33.69], [-15.92, 1.88, 31.63], [-16.23, 4.5, 30.88], [-17.05, 0.42, 29.35], [-17.36, 3.08, 28.8], [-2.79, 3.8, 40.73], [-5.41, 3.4, 40.73], [-4.29, 4.92, 38.63], [-3.93, 2.27, 38.04], [-2.44, 1.14, 36.47], [-2.8, 3.79, 35.76], [-0.94, -0.0, 33.69], [-4.28, 4.93, 33.69], [-2.44, 1.17, 31.64], [-2.75, 3.85, 30.86], [-4.28, 5.15, 29.31], [-3.85, 2.56, 28.81]], "largest_force_eV_per_A": 0.076}, "notes_on_the_results": {"warnings": ["Alone, the slab of HfSi₂ has rearranged, moving an atom of Si by 1.2 Å. Its bare levels are that slab's, and the work is measured against it."]}, "run_times": ["structure search with the learned potential PET-MAD and D3 (260 atoms): 825 s on 16 vCPUs (AMD EPYC).", "r²SCAN+rVV10 potentials and edges of a bulk crystal in our DFT code (11 atoms): 5 s on 16 vCPUs (AMD EPYC).", "HSE06 band edges of a bulk crystal in our DFT code (11 atoms): 7 s on 16 vCPUs (AMD EPYC).", "r²SCAN+rVV10 relaxation of a slab in our DFT code, 7 runs (84 to 260 atoms): 177 to 2,080 s each on 16 vCPUs (Intel Xeon).", "r²SCAN+rVV10 single point of a slab in our DFT code, 3 runs (260 atoms): 220 to 325 s each on 60 vCPUs (Intel Xeon).", "r²SCAN+rVV10 single point of a slab in our DFT code, 4 runs (84 to 176 atoms): 108 to 210 s each on 16 vCPUs (Intel Xeon)."]}